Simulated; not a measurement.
{"formula": "Zr2AuGa3", "space_group": "Cm", "property": "Bader charges", "method": {"name": "r²SCAN, with Bader's analysis of the density", "program": "our DFT code", "known_error": "In our tests on over 100 crystals, our DFT code's and VASP's mean charges of an element differed by 0.01 e in the median, and by about 0.3 e at most, in perchlorates, where our DFT code's match a calculation with all the electrons."}, "notes": ["Sites are numbered by element in the order of the structure's list, and are given only where an element's atoms differ by 0.05 e or more.", "A Bader charge is not an oxidation state: in a salt it's usually smaller, and in an alloy it also counts how the atoms share the space.", "Our own script averages the atoms' charges, and gives any maximum of the density on a bond between two like atoms of a non-metal or metalloid to those atoms.", "Electrons between the atoms, as in an electride, count as an atom's unless the density has a maximum there.", "The values leave out spin–orbit coupling."], "structure": {"cell": {"a": 10.158, "b": 4.156, "c": 6.683, "beta": 130.53}, "sites": [["Zr", "2a", 0, 0, 0], ["Zr", "2a", 0.1108, 0, 0.6159], ["Au", "2a", 0.3896, 0, 0.2081], ["Ga", "2a", 0.3933, 0, 0.6097], ["Ga", "2a", 0.7091, 0, 0.4248], ["Ga", "2a", 0.7098, 0, 0.0088]], "relaxed_in": "r²SCAN", "starting_structure": "a guess, made by putting other elements into another crystal's structure, and relaxing or resizing it with learned potentials"}, "values": {"mean_charges_e": {"Zr": 1.43, "Au": -1.46, "Ga": -0.47}, "charges_of_unlike_sites_e": {"Zr1": 1.41, "Zr2": 1.46, "Ga1": -0.6, "Ga2": -0.46, "Ga3": -0.35}, "mean_basin_volumes_Å3": {"Zr": 15.6, "Au": 23.5, "Ga": 17.5}}, "ground_state": {"method": "r²SCAN", "program": "our DFT code", "energy_above_hull_meV_per_atom": 16, "magnetic_order": "none"}, "run_times": {"this_property": ["Our DFT code, r²SCAN single point with Bader charges (6 atoms, 864 k-points): 56 s on 4 vCPUs (AMD EPYC)."]}}